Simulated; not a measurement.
{"material": "Im-3 IrAs₃(100) on P4/nmm PrOCl(001)", "family": "junctions of semiconductors and insulators", "design": {"substrate": "PrOCl", "film": "IrAs3", "fit": 1}, "method": "One abrupt interface between two stoichiometric slabs in vacuum, at 0 K, with the film strained to the substrate. Indices are on the axes of each space group's standard setting. Each crystal was relaxed beforehand in r²SCAN+rVV10 in VASP. The learned potential PET-MAD ranked its faces and endings, and with D3 chose the arrangement, and but for magnetic metals and some other magnets set the film's thinning and inner displacements and each slab's far face, which DFT holds as they are. r²SCAN+rVV10 in our DFT code (PAW, 480 eV, dipole correction) relaxed up to 6 Å on each side of the interface, and the same atoms of each slab alone, for up to three pairs of endings. The values are those of the pair with the highest work of separation less the cost of its two cuts, which is the potential's less what the bare slabs gain in DFT. Band edges are those of the unstrained bulk crystals in HSE06, plus any spin–orbit shift from r²SCAN in VASP, lined up by the atoms' potentials in each slab's middle, and followed to the interface along any field there.", "check_against_measurements": {"summary": "The valence offsets were compared with published measurements on 103 pairs, whatever face was measured, and the conduction offsets on 40, many of them derived from measured gaps. They were 0.91 and 0.93 eV off (root mean square). Half of the valence offsets were within 0.38 eV, but 19 missed by over 1 eV, and the worst by 3.9 eV. Sorted afterwards, those with a face that is said to be made neutral by a partly filled plane, or with a warning of a field, did no better than predicting no change, and those with a gap of over 6 eV were about 1.2 eV off. The work and the dipole are unchecked. About a fifth of the library was added after this comparison: most of its magnets, ordered alloys and semimetals, every crystal of over 24 atoms, and those with Pr, Nd or a noble gas.", "properties": {"valence offset": {"bar": "missed, with a mean error in a change of 0.92 eV, against a bar of 0.35 and 1.76 for predicting no change", "least_change_taken_as_resolved": "0.95 eV"}, "conduction offset": {"bar": "missed, with a mean error in a change of 0.70 eV, against a bar of 0.35 and 1.42 for predicting no change", "least_change_taken_as_resolved": "0.95 eV"}}}, "warnings": ["The 4f electrons of Pr are held in the core, as for a trivalent atom, by pslibrary's PAW files with an added f projector that was set by agreement with VASP.", "In real PrOCl, 4f levels can lie inside this gap, which may then be narrower by over 1 eV, with a higher valence edge, and neither code has them.", "Nothing tests how far the two crystals would react in time, or whether this interface could be grown. Other faces, endings or oxygen contents can give very different values."], "caution": "Some of these results are doubtful; see the notes after them.", "substrate": {"formula": "PrOCl", "space_group": "P4/nmm", "lattice_lengths_A": [4.068, 4.068, 6.804], "face": "(001)", "cells_in_the_ending": 1, "outer_planes_before_relaxing": "Cl, Pr at 1.3 Å, O₂ at 2.5 Å", "on_the_relaxed_bare_face": "each element's outermost atom lies at a depth of 0.0 Å for Cl, 1.4 Å for Pr and 2.6 Å for O", "hse06_gap_eV": 5.89, "r2scan_rvv10_gap_without_spin_orbit_coupling_eV": 4.99, "spin_orbit_coupling_included": true, "bare_ionisation_energy_eV": 7.98, "bare_electron_affinity_eV": 2.09}, "film": {"formula": "IrAs3", "space_group": "Im-3", "lattice_lengths_A": [8.492, 8.492, 8.492], "face": "(100)", "cells_in_the_ending": 1, "outer_planes_before_relaxing": "As₂, As₄ at 1.3 Å, Ir₄ at 2.1 Å, As₄ at 3.0 Å (the cut goes through a plane of As₄, and leaves it partly filled, with As₂)", "on_the_relaxed_bare_face": "each element's outermost atom lies at a depth of 0.0 Å for As and 1.6 Å for Ir", "note": "The lattice lengths are the unstrained crystal's, and the bare levels the strained film's.", "hse06_gap_eV": 0.73, "r2scan_rvv10_gap_without_spin_orbit_coupling_eV": 0.4, "spin_orbit_coupling_included": true, "bare_ionisation_energy_eV": 4.84, "bare_electron_affinity_eV": 4.12}, "fit": "1 cell of IrAs₃(100) on 4 of PrOCl(001), with [010] along [100], in 66.2 Å² and 168 atoms; the film is strained by −4.2% and −4.2% in the plane and +2.6% along its normal", "values": {"valence_offset_eV": 2.86, "conduction_offset_eV": -2.3, "work_of_separation_J_per_m2": 0.35, "shortest_distance_across_A": 3.28, "interface_dipole_eV": -0.28, "alignment": "straddling (type I), with the lower conduction edge in IrAs₃ and the higher valence edge in IrAs₃"}, "standard_errors": {}, "definitions": {"valence_offset_eV": "The film's valence edge less the substrate's.", "conduction_offset_eV": "The film's conduction edge less the substrate's.", "work_of_separation_J_per_m2": "The energy to part the interface into two relaxed slabs, with the film still strained.", "shortest_distance_across_A": "The shortest distance between an atom of the substrate and one of the film.", "interface_dipole_eV": "How far joining raises the film's levels against the substrate's, from where a common vacuum level puts them."}, "search": ["the learned potential PET-MAD, with D3's dispersion, relaxed 32 placings, and has a work of separation of 0.48 J/m² for this one", "PrOCl ends, before relaxing and in one cell of its face, in Cl, Pr at 1.3 Å, O₂ at 2.5 Å", "IrAs₃ ends, before relaxing and in one cell of its face, in As₂, As₄ at 1.3 Å, Ir₄ at 2.1 Å, As₄ at 3.0 Å (the cut goes through a plane of As₄, and leaves it partly filled, with As₂)", "the potential has no spin, and was given La in place of Pr"], "other_endings": [], "bonding": "shortest distance across 3.28 Å (As–Cl, the film's atom first); contacts within 1.17 times their covalent radii and 0.7 Å of both atoms' shortest: As–Pr 3.0 per nm² at 3.64 Å", "structure": {"cell_A": [[8.136, 0.0, 0.0], [0.0, 8.136, 0.0], [0.0, 0.0, 60.48]], "symbols": "Cl Pr O O Pr Cl Cl Pr O O Pr Cl Cl Pr O O Pr Cl Cl Pr O O Pr Cl Cl Pr O O Pr Cl Cl Pr O O Pr Cl Cl Pr O O Pr Cl Cl Pr O O Pr Cl Cl Pr O O Pr Cl Cl Pr O O Pr Cl Cl Pr O O Pr Cl Cl Pr O O Pr Cl As As As As As As Ir Ir Ir Ir As As As As As As As As As As As As Ir Ir Ir Ir As As As As As As As As As As As As Ir Ir Ir Ir As As As As As As As As As As As As Ir Ir Ir Ir As As As As As As As As As As As As Ir Ir Ir Ir As As As As As As As As As As As As Ir Ir Ir Ir As As As As As As", "substrate_atoms": 72, "positions_from_the_learned_potential_A": [[2.03, 0.0, 7.0], [0.0, 2.03, 8.42], [0.01, 0.0, 9.65], [2.04, 2.03, 9.65], [2.04, 0.0, 10.87], [0.0, 2.03, 12.25], [2.03, 0.0, 13.99], [0.0, 2.03, 15.32], [0.0, 0.0, 16.52], [2.03, 2.03, 16.52], [2.03, 0.0, 17.72], [0.0, 2.03, 19.05], [2.03, 0.0, 20.8], [0.0, 2.03, 22.2], [0.0, 0.0, 23.41], [2.04, 2.04, 23.36], [2.04, 0.01, 24.65], [0.18, 2.04, 25.94], [2.03, 4.07, 7.0], [0.0, 6.1, 8.42], [0.01, 4.07, 9.65], [2.04, 6.1, 9.65], [2.04, 4.07, 10.87], [0.0, 6.1, 12.25], [2.03, 4.07, 13.99], [0.0, 6.1, 15.32], [0.0, 4.07, 16.52], [2.03, 6.1, 16.52], [2.03, 4.07, 17.72], [0.0, 6.1, 19.05], [2.03, 4.07, 20.8], [8.13, 6.1, 22.2], [0.0, 4.07, 23.4], [2.04, 6.1, 23.41], [2.04, 4.07, 24.65], [8.08, 6.11, 25.95], [6.1, 0.0, 7.0], [4.07, 2.03, 8.42], [4.07, 0.0, 9.65], [6.11, 2.03, 9.65], [6.1, 0.0, 10.87], [4.07, 2.03, 12.25], [6.1, 0.0, 13.99], [4.07, 2.03, 15.32], [4.07, 0.0, 16.52], [6.1, 2.03, 16.52], [6.1, 0.0, 17.72], [4.07, 2.03, 19.05], [6.1, 0.0, 20.8], [4.07, 2.03, 22.2], [4.07, 0.0, 23.41], [6.11, 2.04, 23.43], [6.1, 0.01, 24.66], [3.89, 2.04, 25.94], [6.1, 4.07, 7.0], [4.07, 6.1, 8.42], [4.07, 4.07, 9.65], [6.11, 6.1, 9.65], [6.1, 4.07, 10.87], [4.07, 6.1, 12.25], [6.1, 4.07, 13.99], [4.07, 6.1, 15.32], [4.07, 4.07, 16.52], [6.1, 6.1, 16.52], [6.1, 4.07, 17.72], [4.07, 6.1, 19.05], [6.1, 4.07, 20.8], [4.07, 6.1, 22.2], [4.07, 4.07, 23.4], [6.11, 6.1, 23.4], [6.11, 4.07, 24.66], [4.13, 6.11, 25.95], [5.05, 3.19, 53.48], [5.03, 0.94, 53.48], [2.05, 7.32, 52.29], [2.05, 4.96, 52.26], [7.28, 6.13, 52.15], [5.05, 6.13, 51.89], [0.05, 8.13, 51.29], [4.09, 4.09, 51.35], [0.05, 4.13, 51.28], [4.09, 0.02, 51.36], [0.87, 2.06, 50.46], [3.25, 2.06, 50.46], [6.13, 0.83, 50.42], [6.14, 3.28, 50.42], [0.79, 7.34, 49.2], [3.3, 4.93, 49.18], [0.79, 4.91, 49.19], [3.3, 7.33, 49.19], [6.11, 3.3, 47.98], [6.11, 0.82, 47.98], [3.23, 2.06, 47.93], [0.85, 2.05, 47.93], [4.07, 4.09, 47.02], [0.01, 0.03, 47.02], [4.07, 0.03, 47.03], [0.01, 4.09, 47.02], [4.92, 6.12, 46.12], [7.3, 6.13, 46.12], [2.04, 4.89, 46.07], [2.04, 7.38, 46.07], [4.83, 3.25, 44.85], [7.38, 0.87, 44.85], [4.86, 0.85, 44.85], [7.36, 3.27, 44.85], [2.04, 7.37, 43.62], [2.04, 4.88, 43.62], [7.3, 6.13, 43.57], [4.92, 6.12, 43.58], [0.01, 0.03, 42.67], [4.07, 4.09, 42.67], [0.01, 4.09, 42.67], [4.08, 0.02, 42.67], [0.85, 2.06, 41.76], [3.23, 2.06, 41.76], [6.11, 0.82, 41.71], [6.11, 3.31, 41.71], [0.76, 7.32, 40.49], [3.32, 4.94, 40.49], [0.79, 4.92, 40.49], [3.29, 7.34, 40.49], [6.11, 3.31, 39.27], [6.11, 0.82, 39.27], [3.23, 2.06, 39.22], [0.85, 2.05, 39.22], [4.07, 4.09, 38.31], [0.01, 0.03, 38.31], [4.07, 0.03, 38.31], [0.01, 4.09, 38.31], [4.92, 6.12, 37.41], [7.3, 6.13, 37.41], [2.04, 4.89, 37.36], [2.04, 7.38, 37.36], [4.83, 3.25, 36.13], [7.38, 0.87, 36.13], [4.86, 0.85, 36.13], [7.36, 3.27, 36.13], [2.04, 7.37, 34.91], [2.04, 4.88, 34.91], [7.3, 6.13, 34.86], [4.92, 6.12, 34.86], [0.01, 0.03, 33.96], [4.07, 4.09, 33.96], [0.01, 4.09, 33.96], [4.08, 0.02, 33.96], [0.86, 2.06, 33.01], [3.23, 2.06, 33.01], [6.11, 0.83, 33.11], [6.11, 3.29, 33.11], [0.79, 7.34, 31.75], [3.29, 4.91, 31.75], [0.79, 4.91, 31.75], [3.29, 7.34, 31.75], [6.11, 3.28, 30.7], [6.11, 0.84, 30.7], [3.22, 2.06, 30.45], [0.86, 2.06, 30.45], [4.13, 4.08, 29.63], [8.09, 0.03, 29.63], [4.13, 0.03, 29.63], [8.09, 4.08, 29.63], [4.98, 6.12, 29.0], [7.23, 6.13, 29.0], [2.04, 4.87, 28.59], [2.04, 7.39, 28.57], [6.11, 0.82, 28.03], [6.11, 3.29, 28.02]], "relaxed_positions_A": [[2.03, 0.0, 7.0], [0.0, 2.03, 8.42], [0.01, 0.0, 9.65], [2.04, 2.03, 9.65], [2.04, 0.0, 10.87], [0.0, 2.03, 12.25], [2.03, 0.0, 13.99], [0.0, 2.03, 15.32], [0.0, 0.0, 16.52], [2.03, 2.03, 16.52], [2.03, 0.0, 17.72], [0.0, 2.03, 19.05], [2.03, 0.0, 20.8], [-0.01, 2.04, 22.12], [-0.01, 0.0, 23.32], [2.03, 2.04, 23.28], [2.03, 0.02, 24.51], [0.16, 2.04, 25.89], [2.03, 4.07, 7.0], [0.0, 6.1, 8.42], [0.01, 4.07, 9.65], [2.04, 6.1, 9.65], [2.04, 4.07, 10.87], [0.0, 6.1, 12.25], [2.03, 4.07, 13.99], [0.0, 6.1, 15.32], [0.0, 4.07, 16.52], [2.03, 6.1, 16.52], [2.03, 4.07, 17.72], [0.0, 6.1, 19.05], [2.03, 4.07, 20.8], [8.14, 6.1, 22.13], [-0.01, 4.07, 23.33], [2.03, 6.1, 23.32], [2.03, 4.06, 24.51], [8.14, 6.11, 25.89], [6.1, 0.0, 7.0], [4.07, 2.03, 8.42], [4.07, 0.0, 9.65], [6.11, 2.03, 9.65], [6.1, 0.0, 10.87], [4.07, 2.03, 12.25], [6.1, 0.0, 13.99], [4.07, 2.03, 15.32], [4.07, 0.0, 16.52], [6.1, 2.03, 16.52], [6.1, 0.0, 17.72], [4.07, 2.03, 19.05], [6.1, 0.0, 20.8], [4.08, 2.04, 22.12], [4.08, 0.0, 23.32], [6.1, 2.04, 23.36], [6.1, -0.0, 24.54], [3.91, 2.04, 25.89], [6.1, 4.07, 7.0], [4.07, 6.1, 8.42], [4.07, 4.07, 9.65], [6.11, 6.1, 9.65], [6.1, 4.07, 10.87], [4.07, 6.1, 12.25], [6.1, 4.07, 13.99], [4.07, 6.1, 15.32], [4.07, 4.07, 16.52], [6.1, 6.1, 16.52], [6.1, 4.07, 17.72], [4.07, 6.1, 19.05], [6.1, 4.07, 20.8], [4.07, 6.1, 22.13], [4.08, 4.07, 23.33], [6.1, 6.1, 23.33], [6.1, 4.07, 24.54], [4.07, 6.11, 25.89], [5.05, 3.18, 53.54], [5.03, 0.93, 53.54], [2.05, 7.31, 52.35], [2.05, 4.95, 52.32], [7.27, 6.12, 52.21], [5.04, 6.12, 51.95], [0.05, 8.12, 51.35], [4.09, 4.09, 51.42], [0.05, 4.12, 51.35], [4.09, 0.02, 51.42], [0.87, 2.05, 50.52], [3.24, 2.05, 50.53], [6.13, 0.82, 50.48], [6.13, 3.28, 50.48], [0.79, 7.33, 49.26], [3.3, 4.92, 49.25], [0.79, 4.9, 49.26], [3.3, 7.33, 49.25], [6.11, 3.29, 48.04], [6.1, 0.81, 48.04], [3.23, 2.06, 47.99], [0.85, 2.05, 48.0], [4.07, 4.09, 47.09], [0.0, 0.02, 47.09], [4.07, 0.02, 47.09], [0.01, 4.08, 47.09], [4.92, 6.11, 46.18], [7.3, 6.12, 46.18], [2.04, 4.88, 46.13], [2.04, 7.37, 46.13], [4.83, 3.24, 44.91], [7.38, 0.86, 44.91], [4.86, 0.84, 44.91], [7.36, 3.26, 44.91], [2.04, 7.37, 43.68], [2.04, 4.87, 43.69], [7.29, 6.12, 43.64], [4.92, 6.11, 43.64], [0.0, 0.02, 42.73], [4.07, 4.09, 42.73], [0.0, 4.08, 42.73], [4.07, 0.02, 42.73], [0.85, 2.05, 41.83], [3.23, 2.05, 41.83], [6.11, 0.81, 41.78], [6.11, 3.3, 41.78], [0.76, 7.31, 40.55], [3.31, 4.93, 40.55], [0.79, 4.91, 40.55], [3.29, 7.33, 40.55], [6.11, 3.3, 39.33], [6.11, 0.81, 39.33], [3.23, 2.06, 39.28], [0.85, 2.05, 39.28], [4.07, 4.09, 38.38], [0.0, 0.02, 38.38], [4.07, 0.02, 38.38], [0.01, 4.08, 38.37], [4.92, 6.11, 37.47], [7.3, 6.12, 37.47], [2.04, 4.88, 37.42], [2.04, 7.37, 37.42], [4.83, 3.24, 36.2], [7.38, 0.86, 36.2], [4.86, 0.84, 36.2], [7.36, 3.26, 36.2], [2.04, 7.37, 34.97], [2.04, 4.87, 34.98], [7.29, 6.12, 34.93], [4.92, 6.11, 34.93], [0.0, 0.02, 34.02], [4.07, 4.09, 34.02], [0.0, 4.08, 34.02], [4.07, 0.02, 34.02], [0.85, 2.05, 33.07], [3.22, 2.05, 33.07], [6.11, 0.81, 33.14], [6.11, 3.29, 33.14], [0.78, 7.33, 31.83], [3.3, 4.91, 31.83], [0.78, 4.91, 31.83], [3.3, 7.33, 31.83], [6.11, 3.28, 30.72], [6.11, 0.82, 30.72], [3.22, 2.05, 30.49], [0.86, 2.05, 30.49], [4.11, 4.08, 29.67], [8.11, 0.03, 29.67], [4.11, 0.03, 29.67], [8.11, 4.08, 29.67], [5.0, 6.12, 29.04], [7.21, 6.12, 29.05], [2.04, 4.85, 28.69], [2.04, 7.39, 28.69], [6.11, 0.82, 28.09], [6.11, 3.28, 28.09]], "largest_force_eV_per_A": 0.062}, "notes_on_the_results": {"warnings": ["The slab of IrAs₃ carries a field, by which its levels are put 0.15 eV lower at the interface than in its middle. The values are less sure for that.", "Alone, the slab of IrAs₃ has states deep in its gap, as a face that isn't fully reconstructed does. Its bare levels, the dipole and the work may therefore be far from a real surface's, and so may the line-up where the crystals hardly bond.", "The joined cell has next to no gap in r²SCAN, so the offsets depend on how the states there are filled.", "The joined cell has rearranged, moving an atom of As in IrAs₃ by 1.4 Å, and another search could end elsewhere.", "Alone, the slab of IrAs₃ has rearranged, moving an atom of As by 1.4 Å, much as in the joined cell. Its bare levels are that slab's, and the work is measured against it."]}, "run_times": ["structure search with the learned potential PET-MAD and D3 (168 atoms): 322 s on 16 vCPUs (AMD EPYC).", "r²SCAN+rVV10 potentials and edges of a bulk crystal in our DFT code, 2 runs (6 to 16 atoms): 6 to 7 s each on 16 vCPUs (AMD EPYC).", "HSE06 band edges of a bulk crystal in our DFT code (6 atoms): 62 s on 16 vCPUs (AMD EPYC).", "HSE06 band edges of a bulk crystal in our DFT code (16 atoms): 31 s on 16 vCPUs (AMD EPYC).", "r²SCAN+rVV10 relaxation of a slab in our DFT code, 3 runs (72 to 168 atoms): 61 to 843 s each on 16 vCPUs (AMD EPYC).", "r²SCAN+rVV10 single point of a slab in our DFT code, 3 runs (72 to 168 atoms): 95 to 523 s each on 16 vCPUs (AMD EPYC, Intel Xeon)."]}